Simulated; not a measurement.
{"formula": "Ba5Zr2N6", "space_group": "P-1", "property": "orbital make-up of the electronic states", "method": {"name": "r²SCAN, with Löwdin's projections of the states", "program": "our DFT code", "known_error": "In our tests on 61 crystals, our DFT code and VASP agreed within 0.05 eV on a centre and 1 point on a share nine times in ten, but another choice of orbitals often changes a share by 10 to 60% of itself, and typically moves a centre by 0.1 eV, or by 0.3 for an early metal's d and 0.7 for a metal's p."}, "notes": ["Our DFT code projects the states on free atoms' orbitals, made orthogonal by Löwdin's method, and our own script averages over energy, so counts and shares are approximate.", "A shell's centre is the mean energy of the middle 80% of its filled states, over all its element's atoms, and its marks are the means around their 10% and 90% points. Its count includes its share of the bonds, so a formally empty shell has one too.", "What a shell has below the lowest energy that is counted, as in the 2s bands of N, O and F, is left out, so its count can be short.", "Energies are from the valence-band top, and states are counted down to −12 eV, or −17 for Ba 5p. A shell may have gaps between its marks, so its centre is a mean and needn't be a level. Weight in a distant band can pull a mark far out, and the centre too.", "The shares of the highest filled and the lowest empty state are means over any states that are degenerate with them. Those within 0.3 eV can differ, since a flatter band nearby can outweigh that state.", "The rest of the states lies in shells that aren't named, such as most elements' outer s, or in no orbital, as between the atoms. At the lowest empty state it is so large that the named shells are a poor description. Most metals' empty p shells aren't projected on, so their neighbours' counts and shares take in part of that weight.", "The empty d shell of Ba is projected on for the shares, and not for the counts.", "The d shell of Ba is wide enough to take in part of the neighbours' states, so its weight in the filled states can be too high.", "These states are calculated without spin–orbit coupling, which would split Ba 5p.", "The remaining notes are on the crystal's structure and ground state.", "The gap in r²SCAN is typically 20 to 30% too narrow, by our tests."], "caution": "The crystal's structure or ground state is in some doubt; see the notes after the results.", "structure": {"cell": {"a": 6.677, "b": 9.926, "c": 9.94, "alpha": 105.79, "beta": 102.45, "gamma": 108.5}, "sites": [["Ba", "2i", 0.0261, 0.2087, 0.037], ["Ba", "2i", 0.1273, 0.3493, 0.44], ["Ba", "2i", 0.1795, 0.9319, 0.396], ["Ba", "2i", 0.189, 0.4921, 0.865], ["Ba", "2i", 0.4374, 0.0918, 0.8717], ["Zr", "2i", 0.4233, 0.6483, 0.3075], ["Zr", "2i", 0.4614, 0.7398, 0.7032], ["N", "2i", 0.2279, 0.6679, 0.1338], ["N", "2i", 0.2547, 0.0602, 0.1939], ["N", "2i", 0.2385, 0.758, 0.8128], ["N", "2i", 0.2625, 0.1837, 0.6458], ["N", "2i", 0.2736, 0.677, 0.477], ["N", "2i", 0.4464, 0.433, 0.2593]], "relaxed_in": "r²SCAN", "starting_structure": "a guess, made by putting other elements into another crystal's structure, and relaxing or resizing it with learned potentials"}, "values": {"filled_shells": {"Ba 5p": {"electrons_per_atom": 5.9, "centre_eV": -12.28, "lower_mark_eV": -13.5, "upper_mark_eV": -11.0}, "Zr 4d": {"electrons_per_atom": 2.6, "centre_eV": -1.73, "lower_mark_eV": -6.6, "upper_mark_eV": -0.8}, "N 2p": {"electrons_per_atom": 4.5, "centre_eV": -1.07, "lower_mark_eV": -2.1, "upper_mark_eV": -0.2}}, "shares_within_0.3_eV_of_the_valence_band_top_percent": {"N 2p": 81, "Ba 5d": 11, "Zr 4d": 2, "the rest": 7}, "shares_within_0.3_eV_of_the_conduction_band_bottom_percent": {"Ba 5d": 60, "Zr 4d": 9, "N 2p": 7, "the rest": 23}, "shares_of_the_highest_filled_state_percent": {"N 2p": 85, "Ba 5d": 8, "Zr 4d": 1, "the rest": 7}, "shares_of_the_lowest_empty_state_percent": {"Ba 5d": 27, "N 2p": 3, "Zr 4d": 3, "the rest": 67}}, "ground_state": {"method": "r²SCAN", "program": "our DFT code", "energy_above_hull_meV_per_atom": 8, "magnetic_order": "none"}, "notes_on_the_results": {"notes": ["The highest energy at which Ba 5p holds most of the states is −11.33 eV, and the next band begins 0.20 eV above that.", "The remaining notes are on the crystal's structure and ground state.", "Learned potentials relaxed some other structures of this formula and put them higher, and DFT didn't calculate them, so one may still be lower."]}, "run_times": {"this_property": ["Our DFT code, r²SCAN single point with density of states, 2 runs (26 atoms, 45 k-points, 420-point k-mesh for the density of states): 2.6 to 2.7 min each on 16 vCPUs (AMD EPYC).", "Of these, the runs added for the analysis of the shells (methods run: r²SCAN) used 41 vCPU-minutes.", "Of these, the runs added for the analysis of the band edges (methods run: r²SCAN) used 43 vCPU-minutes.", "A calculation may also rest on runs that weren't added for it."]}}